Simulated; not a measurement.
{"formula": "VRhZn", "space_group": "P4/nmm", "property": "magnetic ground state among collinear orders", "method": {"name": "r²SCAN", "program": "dft", "known_error": "On metals of V to Ni other than oxides and halides in our tests, it told rightly whether a magnet has a net moment or is an antiferromagnet in 82 of 96, made strong magnets' net moments 14% too large on average, and gave moments to 13 of 22 that have no magnetic order. Its competing phases and elements may have used any of our builds. Put on one zero, their energies agreed within 0.13 meV per atom in nine of ten, but about one magnetic run in fifty ended in another state."}, "structure": {"origin_choice": 2, "cell": {"a": 2.972, "c": 9.097}, "sites": [["V", "2c", 0.25, 0.25, 0.0837], ["Rh", "2c", 0.25, 0.25, 0.7579], ["Zn", "2c", 0.25, 0.25, 0.4162]], "relaxed_in": "r²SCAN", "starting_structure": "a guess, made by putting other elements into another crystal's structure, and relaxing or resizing it with learned potentials"}, "values": {"magnetic_order": "none", "kind_of_order_is_decided_in_this_method": true, "net_moment_μB_per_formula_unit": 0.0}, "ground_state": {"method": "r²SCAN", "program": "dft", "energy_above_hull_meV_per_atom": 6}, "notes_on_the_results": {"notes": ["No lower state came from starting with parallel or opposed spins."]}}